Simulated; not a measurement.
{"material": "P6₃/mmc WS₂(0001) on F-43m AlP(110)", "family": "junctions of semiconductors and insulators", "design": {"substrate": "AlP", "film": "WS2", "fit": 1}, "method": "One abrupt interface between two stoichiometric slabs in vacuum, at 0 K, with the film strained to the substrate. Indices are on the axes of each space group's standard setting. Each crystal was relaxed beforehand in r²SCAN+rVV10 in VASP. The learned potential PET-MAD ranked its faces and endings, and with D3 chose the arrangement, and but for magnetic metals and some other magnets set the film's thinning and inner displacements and each slab's far face, which DFT holds as they are. r²SCAN+rVV10 in our DFT code (PAW, 480 eV, dipole correction) relaxed up to 6 Å on each side of the interface, and the same atoms of each slab alone, for up to three pairs of endings. The values are those of the pair with the highest work of separation less the cost of its two cuts, which is the potential's less what the bare slabs gain in DFT. Band edges are those of the unstrained bulk crystals in HSE06, plus any spin–orbit shift from r²SCAN in VASP, lined up by the atoms' potentials in each slab's middle, and followed to the interface along any field there.", "check_against_measurements": {"summary": "The valence offsets were compared with published measurements on 103 pairs, whatever face was measured, and the conduction offsets on 40, many of them derived from measured gaps. They were 0.91 and 0.93 eV off (root mean square). Half of the valence offsets were within 0.38 eV, but 19 missed by over 1 eV, and the worst by 3.9 eV. Sorted afterwards, those with a face that is said to be made neutral by a partly filled plane, or with a warning of a field, did no better than predicting no change, and those with a gap of over 6 eV were about 1.2 eV off. The work and the dipole are unchecked. About a fifth of the library was added after this comparison: most of its magnets, ordered alloys and semimetals, every crystal of over 24 atoms, and those with Pr, Nd or a noble gas.", "properties": {"valence offset": {"bar": "missed, with a mean error in a change of 0.92 eV, against a bar of 0.35 and 1.76 for predicting no change", "least_change_taken_as_resolved": "0.95 eV"}, "conduction offset": {"bar": "missed, with a mean error in a change of 0.70 eV, against a bar of 0.35 and 1.42 for predicting no change", "least_change_taken_as_resolved": "0.95 eV"}}}, "known_limit": "Our DFT code often warns that a k-mesh, which is shifted off Γ, lacks the crystal's symmetry. For 107 bulk crystals with that warning, the HSE06 gaps were within 0.1 eV of VASP's. Its effect on the slabs is untested.", "warnings": ["Nothing tests how far the two crystals would react in time, or whether this interface could be grown. Other faces, endings or oxygen contents can give very different values."], "caution": "Some of these results are doubtful; see the notes after them.", "substrate": {"formula": "AlP", "space_group": "F-43m", "lattice_lengths_A": [5.464, 5.464, 5.464], "face": "(110)", "cells_in_the_ending": 1, "outer_planes_before_relaxing": "AlP, AlP at 1.9 Å", "on_the_relaxed_bare_face": "each element's outermost atom lies at a depth of 0.0 Å for P and 0.6 Å for Al", "hse06_gap_eV": 2.27, "r2scan_rvv10_gap_without_spin_orbit_coupling_eV": 1.86, "spin_orbit_coupling_included": false, "bare_ionisation_energy_eV": 6.29, "bare_electron_affinity_eV": 4.03}, "film": {"formula": "WS2", "space_group": "P6_3/mmc", "lattice_lengths_A": [3.167, 3.167, 12.419], "face": "(0001)", "cells_in_the_ending": 1, "outer_planes_before_relaxing": "S, W at 1.6 Å", "on_the_relaxed_bare_face": "each element's outermost atom lies at a depth of 0.0 Å for S and 1.6 Å for W", "note": "The lattice lengths are the unstrained crystal's, and the bare levels the strained film's.", "hse06_gap_eV": 1.5, "r2scan_rvv10_gap_without_spin_orbit_coupling_eV": 1.11, "spin_orbit_coupling_included": true, "bare_ionisation_energy_eV": 5.37, "bare_electron_affinity_eV": 3.87}, "fit": "10 cells of WS₂(0001) on 4 of AlP(110), with [1-100] along [001], in 84.4 Å² and 200 atoms; the film is strained by −0.4% and −2.4% in the plane and +1.2% along its normal", "values": {"valence_offset_eV": 0.89, "conduction_offset_eV": 0.13, "work_of_separation_J_per_m2": 0.26, "shortest_distance_across_A": 3.41, "interface_dipole_eV": -0.03, "alignment": "between types I and II, as the two conduction edges are nearly level"}, "standard_errors": {}, "definitions": {"valence_offset_eV": "The film's valence edge less the substrate's.", "conduction_offset_eV": "The film's conduction edge less the substrate's.", "work_of_separation_J_per_m2": "The energy to part the interface into two relaxed slabs, with the film still strained.", "shortest_distance_across_A": "The shortest distance between an atom of the substrate and one of the film.", "interface_dipole_eV": "How far joining raises the film's levels against the substrate's, from where a common vacuum level puts them."}, "search": ["the learned potential PET-MAD, with D3's dispersion, relaxed 32 placings, and has a work of separation of 0.27 J/m² for this one", "AlP ends, before relaxing and in one cell of its face, in AlP, AlP at 1.9 Å", "WS₂ ends, before relaxing and in one cell of its face, in S, W at 1.6 Å"], "other_endings": [], "bonding": "shortest distance across 3.41 Å (S–P, the film's atom first); contacts within 1.17 times their covalent radii and 0.7 Å of both atoms' shortest: none", "structure": {"cell_A": [[0.0, 5.464, 0.0], [-15.453, 0.0, 0.0], [0.0, 0.0, 56.0]], "symbols": "Al P Al P Al P Al P Al P Al P Al P Al P Al P Al P Al P Al P Al P Al P Al P Al P Al P Al P Al P Al P Al P Al P Al P Al P Al P Al P Al P Al P Al P Al P Al P Al P Al P Al P Al P Al P Al P Al P Al P Al P S W S S W S S W S S W S S W S S W S S W S S W S S W S S W S S W S S W S S W S S W S S W S S W S S W S S W S S W S S W S S W S S W S S W S S W S S W S S W S S W S S W S S W S S W S S W S S W S S W S S W S S W S S W S S W S S W S S W S S W S", "substrate_atoms": 80, "positions_from_the_learned_potential_A": [[-9.66, 2.33, 7.31], [-11.6, 1.22, 6.71], [-11.59, 0.0, 8.73], [-9.66, 4.1, 8.82], [-9.66, 2.72, 10.76], [-11.59, 1.34, 10.72], [-11.59, 0.0, 12.67], [-9.66, 4.1, 12.67], [-9.66, 2.73, 14.6], [-11.59, 1.37, 14.6], [-11.59, 0.0, 16.53], [-9.66, 4.1, 16.53], [-9.66, 2.73, 18.46], [-11.59, 1.37, 18.46], [-11.59, 5.45, 20.37], [-9.66, 4.08, 20.41], [-9.66, 2.74, 22.39], [-11.59, 1.38, 22.31], [-11.59, 5.08, 23.83], [-9.66, 3.96, 24.41], [-5.8, 2.33, 7.31], [-7.73, 1.22, 6.71], [-7.73, 0.0, 8.73], [-5.8, 4.1, 8.82], [-5.79, 2.72, 10.76], [-7.73, 1.34, 10.72], [-7.73, 0.0, 12.67], [-5.8, 4.1, 12.67], [-5.8, 2.73, 14.6], [-7.73, 1.37, 14.6], [-7.73, 0.0, 16.53], [-5.8, 4.1, 16.53], [-5.8, 2.73, 18.46], [-7.73, 1.37, 18.46], [-7.73, 5.46, 20.37], [-5.8, 4.08, 20.41], [-5.8, 2.74, 22.39], [-7.73, 1.38, 22.32], [-7.73, 5.08, 23.83], [-5.81, 3.97, 24.4], [-1.94, 2.33, 7.31], [-3.87, 1.22, 6.71], [-3.86, 0.0, 8.73], [-1.93, 4.1, 8.82], [-1.93, 2.72, 10.76], [-3.86, 1.34, 10.72], [-3.86, 0.0, 12.67], [-1.93, 4.1, 12.67], [-1.93, 2.73, 14.6], [-3.86, 1.37, 14.6], [-3.86, 0.0, 16.53], [-1.93, 4.1, 16.53], [-1.93, 2.73, 18.46], [-3.86, 1.37, 18.46], [-3.87, 5.45, 20.38], [-1.93, 4.08, 20.4], [-1.94, 2.75, 22.38], [-3.87, 1.37, 22.32], [-3.87, 5.09, 23.86], [-1.93, 3.96, 24.39], [-13.53, 2.33, 7.31], [-0.0, 1.22, 6.71], [-0.0, 0.0, 8.73], [-13.52, 4.1, 8.82], [-13.52, 2.72, 10.76], [-15.45, 1.34, 10.72], [0.0, 0.0, 12.67], [-13.52, 4.1, 12.67], [-13.52, 2.73, 14.6], [0.0, 1.37, 14.6], [0.0, 0.0, 16.53], [-13.52, 4.1, 16.53], [-13.52, 2.73, 18.46], [0.0, 1.37, 18.46], [-0.0, 5.45, 20.37], [-13.52, 4.08, 20.4], [-13.53, 2.74, 22.39], [-0.01, 1.38, 22.32], [-0.0, 5.08, 23.85], [-13.52, 3.96, 24.41], [-2.09, 0.82, 49.29], [-0.55, 1.73, 47.72], [-2.09, 0.81, 46.14], [-0.54, 1.73, 43.09], [-2.09, 0.82, 41.51], [-0.54, 1.74, 39.94], [-2.08, 0.83, 36.8], [-0.53, 1.74, 35.22], [-2.08, 0.83, 33.64], [-0.54, 5.36, 30.63], [-2.08, 4.44, 29.05], [-0.53, 5.36, 27.47], [-5.18, 0.82, 49.29], [-3.64, 1.73, 47.72], [-5.19, 0.81, 46.14], [-3.63, 1.73, 43.09], [-5.18, 0.82, 41.51], [-3.63, 1.74, 39.94], [-5.17, 0.83, 36.8], [-3.62, 1.74, 35.22], [-5.17, 0.83, 33.64], [-3.63, 5.35, 30.63], [-5.17, 4.44, 29.05], [-3.63, 5.36, 27.47], [-3.64, 3.55, 49.29], [-2.1, 4.46, 47.72], [-3.64, 3.55, 46.14], [-2.09, 4.47, 43.09], [-3.63, 3.55, 41.51], [-2.09, 4.47, 39.94], [-3.62, 3.56, 36.8], [-2.08, 4.47, 35.22], [-3.62, 3.56, 33.64], [-2.08, 2.63, 30.64], [-3.63, 1.7, 29.07], [-2.08, 2.61, 27.49], [-8.27, 0.82, 49.29], [-6.73, 1.73, 47.72], [-8.28, 0.81, 46.14], [-6.72, 1.73, 43.09], [-8.27, 0.82, 41.51], [-6.72, 1.74, 39.94], [-8.26, 0.83, 36.8], [-6.72, 1.74, 35.22], [-8.26, 0.83, 33.64], [-6.72, 5.36, 30.63], [-8.26, 4.45, 29.06], [-6.72, 5.37, 27.48], [-6.73, 3.55, 49.29], [-5.19, 4.46, 47.72], [-6.73, 3.55, 46.14], [-5.18, 4.47, 43.09], [-6.72, 3.55, 41.51], [-5.18, 4.47, 39.94], [-6.71, 3.56, 36.8], [-5.17, 4.47, 35.22], [-6.71, 3.56, 33.64], [-5.17, 2.63, 30.64], [-6.72, 1.71, 29.06], [-5.16, 2.62, 27.49], [-11.37, 0.82, 49.29], [-9.82, 1.73, 47.72], [-11.37, 0.81, 46.14], [-9.81, 1.73, 43.09], [-11.36, 0.82, 41.51], [-9.81, 1.74, 39.94], [-11.35, 0.83, 36.8], [-9.81, 1.74, 35.22], [-11.35, 0.83, 33.64], [-9.81, 5.37, 30.63], [-11.35, 4.45, 29.06], [-9.81, 5.38, 27.48], [-9.82, 3.55, 49.29], [-8.28, 4.46, 47.72], [-9.82, 3.55, 46.14], [-8.27, 4.47, 43.09], [-9.81, 3.55, 41.51], [-8.27, 4.47, 39.94], [-9.81, 3.56, 36.8], [-8.26, 4.47, 35.22], [-9.81, 3.56, 33.64], [-8.26, 2.64, 30.64], [-9.81, 1.72, 29.06], [-8.26, 2.63, 27.47], [-14.46, 0.82, 49.29], [-12.91, 1.73, 47.72], [-14.46, 0.81, 46.14], [-12.9, 1.73, 43.09], [-14.45, 0.82, 41.51], [-12.9, 1.74, 39.94], [-14.44, 0.83, 36.8], [-12.9, 1.74, 35.22], [-14.44, 0.83, 33.64], [-12.9, 5.37, 30.63], [-14.44, 4.45, 29.05], [-12.89, 5.37, 27.48], [-12.91, 3.55, 49.29], [-11.37, 4.46, 47.72], [-12.91, 3.55, 46.14], [-11.36, 4.47, 43.09], [-12.9, 3.55, 41.51], [-11.36, 4.47, 39.94], [-12.9, 3.56, 36.8], [-11.35, 4.47, 35.22], [-12.9, 3.56, 33.64], [-11.35, 2.64, 30.64], [-12.9, 1.72, 29.06], [-11.35, 2.64, 27.47], [-0.55, 3.55, 49.29], [-14.46, 4.46, 47.72], [-0.55, 3.55, 46.14], [-14.45, 4.47, 43.09], [-0.54, 3.55, 41.51], [-14.45, 4.47, 39.94], [-0.53, 3.56, 36.8], [-14.44, 4.47, 35.22], [-0.53, 3.56, 33.64], [-14.44, 2.63, 30.63], [-0.54, 1.71, 29.07], [-14.45, 2.62, 27.48]], "relaxed_positions_A": [[-9.66, 2.33, 7.31], [-11.6, 1.22, 6.71], [-11.59, 0.0, 8.73], [-9.66, 4.1, 8.82], [-9.66, 2.72, 10.76], [-11.59, 1.34, 10.72], [-11.59, 0.0, 12.67], [-9.66, 4.1, 12.67], [-9.66, 2.73, 14.6], [-11.59, 1.37, 14.6], [-11.59, 0.0, 16.53], [-9.66, 4.1, 16.53], [-9.66, 2.73, 18.46], [-11.59, 1.37, 18.46], [-11.59, 5.45, 20.38], [-9.66, 4.08, 20.41], [-9.66, 2.75, 22.39], [-11.59, 1.38, 22.32], [-11.59, 5.09, 23.84], [-9.66, 3.96, 24.42], [-5.8, 2.33, 7.31], [-7.73, 1.22, 6.71], [-7.73, 0.0, 8.73], [-5.8, 4.1, 8.82], [-5.79, 2.72, 10.76], [-7.73, 1.34, 10.72], [-7.73, 0.0, 12.67], [-5.8, 4.1, 12.67], [-5.8, 2.73, 14.6], [-7.73, 1.37, 14.6], [-7.73, 0.0, 16.53], [-5.8, 4.1, 16.53], [-5.8, 2.73, 18.46], [-7.73, 1.37, 18.46], [-7.73, 5.45, 20.38], [-5.79, 4.08, 20.41], [-5.79, 2.74, 22.39], [-7.73, 1.38, 22.32], [-7.73, 5.09, 23.85], [-5.8, 3.96, 24.41], [-1.94, 2.33, 7.31], [-3.87, 1.22, 6.71], [-3.86, 0.0, 8.73], [-1.93, 4.1, 8.82], [-1.93, 2.72, 10.76], [-3.86, 1.34, 10.72], [-3.86, 0.0, 12.67], [-1.93, 4.1, 12.67], [-1.93, 2.73, 14.6], [-3.86, 1.37, 14.6], [-3.86, 0.0, 16.53], [-1.93, 4.1, 16.53], [-1.93, 2.73, 18.46], [-3.86, 1.37, 18.46], [-3.86, 5.45, 20.38], [-1.93, 4.08, 20.41], [-1.93, 2.74, 22.39], [-3.86, 1.38, 22.32], [-3.87, 5.09, 23.86], [-1.93, 3.97, 24.4], [-13.53, 2.33, 7.31], [-0.0, 1.22, 6.71], [-0.0, 0.0, 8.73], [-13.52, 4.1, 8.82], [-13.52, 2.72, 10.76], [-15.45, 1.34, 10.72], [0.0, 0.0, 12.67], [-13.52, 4.1, 12.67], [-13.52, 2.73, 14.6], [0.0, 1.37, 14.6], [0.0, 0.0, 16.53], [-13.52, 4.1, 16.53], [-13.52, 2.73, 18.46], [0.0, 1.37, 18.46], [-0.0, 5.45, 20.38], [-13.52, 4.08, 20.41], [-13.53, 2.74, 22.39], [-0.0, 1.38, 22.32], [0.0, 5.09, 23.86], [-13.52, 3.96, 24.41], [-2.1, 0.84, 49.55], [-0.55, 1.76, 47.98], [-2.1, 0.84, 46.4], [-0.54, 1.76, 43.35], [-2.09, 0.85, 41.77], [-0.54, 1.76, 40.19], [-2.08, 0.85, 37.05], [-0.54, 1.77, 35.48], [-2.08, 0.85, 33.9], [-0.54, 5.36, 30.68], [-2.08, 4.44, 29.09], [-0.53, 5.37, 27.52], [-5.19, 0.84, 49.55], [-3.64, 1.76, 47.98], [-5.19, 0.84, 46.4], [-3.63, 1.76, 43.35], [-5.18, 0.85, 41.77], [-3.63, 1.76, 40.19], [-5.17, 0.85, 37.05], [-3.63, 1.77, 35.48], [-5.17, 0.85, 33.9], [-3.62, 5.36, 30.68], [-5.17, 4.44, 29.1], [-3.63, 5.37, 27.52], [-3.64, 3.58, 49.55], [-2.1, 4.49, 47.98], [-3.64, 3.57, 46.4], [-2.09, 4.49, 43.35], [-3.63, 3.58, 41.77], [-2.09, 4.49, 40.19], [-3.63, 3.58, 37.05], [-2.08, 4.5, 35.48], [-3.63, 3.58, 33.9], [-2.08, 2.64, 30.69], [-3.62, 1.71, 29.11], [-2.08, 2.62, 27.53], [-8.28, 0.84, 49.55], [-6.73, 1.76, 47.98], [-8.28, 0.84, 46.4], [-6.72, 1.76, 43.35], [-8.27, 0.85, 41.77], [-6.72, 1.76, 40.19], [-8.26, 0.85, 37.05], [-6.72, 1.77, 35.48], [-8.26, 0.85, 33.9], [-6.71, 5.36, 30.68], [-8.26, 4.45, 29.11], [-6.72, 5.38, 27.53], [-6.73, 3.58, 49.55], [-5.19, 4.49, 47.98], [-6.73, 3.57, 46.4], [-5.18, 4.49, 43.35], [-6.72, 3.58, 41.77], [-5.18, 4.49, 40.19], [-6.72, 3.58, 37.05], [-5.17, 4.5, 35.48], [-6.72, 3.58, 33.9], [-5.17, 2.64, 30.69], [-6.71, 1.72, 29.11], [-5.17, 2.62, 27.53], [-11.37, 0.84, 49.55], [-9.82, 1.76, 47.98], [-11.37, 0.84, 46.4], [-9.82, 1.76, 43.35], [-11.36, 0.85, 41.77], [-9.82, 1.76, 40.19], [-11.35, 0.85, 37.05], [-9.81, 1.77, 35.48], [-11.35, 0.85, 33.9], [-9.81, 5.37, 30.69], [-11.35, 4.45, 29.11], [-9.81, 5.38, 27.54], [-9.82, 3.58, 49.55], [-8.28, 4.49, 47.98], [-9.82, 3.57, 46.4], [-8.27, 4.49, 43.35], [-9.82, 3.58, 41.77], [-8.27, 4.49, 40.19], [-9.81, 3.58, 37.05], [-8.26, 4.5, 35.48], [-9.81, 3.58, 33.9], [-8.26, 2.64, 30.69], [-9.81, 1.73, 29.12], [-8.26, 2.63, 27.53], [-14.46, 0.84, 49.55], [-12.91, 1.76, 47.98], [-14.46, 0.84, 46.4], [-12.91, 1.76, 43.35], [-14.45, 0.85, 41.77], [-12.91, 1.76, 40.19], [-14.44, 0.85, 37.05], [-12.9, 1.77, 35.48], [-14.44, 0.85, 33.9], [-12.9, 5.37, 30.69], [-14.44, 4.45, 29.1], [-12.89, 5.38, 27.53], [-12.91, 3.58, 49.55], [-11.37, 4.49, 47.98], [-12.91, 3.57, 46.4], [-11.36, 4.49, 43.35], [-12.91, 3.58, 41.77], [-11.36, 4.49, 40.19], [-12.9, 3.58, 37.05], [-11.35, 4.5, 35.48], [-12.9, 3.58, 33.9], [-11.35, 2.64, 30.69], [-12.9, 1.72, 29.12], [-11.35, 2.64, 27.53], [-0.55, 3.58, 49.55], [-14.46, 4.49, 47.98], [-0.55, 3.57, 46.4], [-14.45, 4.49, 43.35], [-0.54, 3.58, 41.77], [-14.45, 4.49, 40.19], [-0.54, 3.58, 37.05], [-14.44, 4.5, 35.48], [-0.54, 3.58, 33.9], [-14.44, 2.64, 30.69], [-0.53, 1.72, 29.11], [-14.45, 2.63, 27.53]], "largest_force_eV_per_A": 0.015}, "notes_on_the_results": {"warnings": ["The joined cell has rearranged, moving an atom of S in WS₂ by 1.9 Å, and another search could end elsewhere.", "Alone, the slab of WS₂ has rearranged, moving an atom of S by 1.8 Å, much as in the joined cell. Its bare levels are that slab's, and the work is measured against it."]}, "run_times": ["structure search with the learned potential PET-MAD and D3 (200 atoms): 269 s on 16 vCPUs (Intel Xeon).", "r²SCAN+rVV10 potentials and edges of a bulk crystal in our DFT code, 2 runs (2 to 6 atoms): 7 to 12 s each on 16 vCPUs (AMD EPYC).", "HSE06 band edges of a bulk crystal in our DFT code, 2 runs (2 to 6 atoms): 4 to 10 s each on 16 vCPUs (AMD EPYC).", "r²SCAN+rVV10 relaxation of a slab in our DFT code, 3 runs (80 to 200 atoms): 29 to 842 s each on 16 vCPUs (AMD EPYC).", "r²SCAN+rVV10 single point of a slab in our DFT code, 3 runs (80 to 200 atoms): 26 to 162 s each on 16 vCPUs (AMD EPYC)."]}